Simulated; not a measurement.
{"series": "Adsorption of compounds of Mo on bare α-MoO₃(010)", "what_changes": "the ligands", "about": "These values are gathered from the members' own records, and the series may have further members that aren't given here. A pair of members is compared in the methods that have both. The methods disagree on it if two put it in opposite orders, each by more than any stated margin, and it's otherwise too close to tell if one is within that margin. Signs are counted likewise. A percentage is null where the mean size is within the margin. Agreement between methods doesn't show that they're right.", "quantities": [{"quantity": "adsorption energy, in eV", "methods_and_checks": ["Plane-wave PAW DFT, with one adsorbate in a periodic slab's cell. A learned potential proposed the poses, r²SCAN+rVV10 relaxed the best, and the other functionals took its lowest structure, which they relaxed again on metals and left as it was elsewhere, so another form may be lower in them. Each value is for the lowest structure found in which the adsorbate stays whole, counted from the clean slab and the free adsorbate, and is negative for binding. A member that reacted in every start, or in effect in its lowest structure, is missing. Reactions weren't searched for and no barrier was calculated, so a member with no remark on a lower product may be only metastable too. Members can also differ in their cell, as each one's coverage shows, and unlike surfaces in their slab's thickness and in how fully they're ended."], "members": [{"member": "MoO2Cl2", "note": "0.8 per nm²; Mo partly bonded to the surface's O at 2.76 Å; its class is unchecked against measurements", "r²SCAN+rVV10": -0.52, "rev-vdW-DF2": -0.34, "RPBE-D3": -0.41, "HSE06-D3": -0.57, "ωB97M-V": -0.5}, {"member": "MoOCl4", "note": "0.8 per nm²; Mo bonded to the surface's O at 2.42 Å; its class is unchecked against measurements", "r²SCAN+rVV10": -0.75, "rev-vdW-DF2": -0.58, "RPBE-D3": -0.56, "HSE06-D3": -0.84, "ωB97M-V": -0.74}, {"member": "MoCl5", "note": "0.8 per nm²; Mo bonded to the surface's O at 2.12 Å; its class is unchecked against measurements; its own record has a doubt", "r²SCAN+rVV10": -0.79, "rev-vdW-DF2": -0.75, "RPBE-D3": -0.62, "HSE06-D3": -0.75}, {"member": "MoF6", "note": "0.8 per nm²; no bond to the surface; its class is unchecked against measurements", "r²SCAN+rVV10": -0.4, "rev-vdW-DF2": -0.23, "RPBE-D3": -0.28, "HSE06-D3": -0.36, "ωB97M-V": -0.37}, {"member": "Mo(CO)6", "note": "0.8 per nm²; no bond to the surface; its class is unchecked against measurements", "r²SCAN+rVV10": -0.47, "rev-vdW-DF2": -0.29, "RPBE-D3": -0.35, "HSE06-D3": -0.48, "ωB97M-V": -0.48}, {"member": "Mo(C6H6)2", "note": "0.8 per nm²; no bond to the surface; the search also met a lower product of a reaction, at -2.54 eV in r²SCAN+rVV10; that product may have a partly filled band, so its energy may depend more than usual on the coverage; its class is unchecked against measurements; its own record has a doubt", "r²SCAN+rVV10": -2.24, "rev-vdW-DF2": -1.96, "RPBE-D3": -1.92, "HSE06-D3": -2.01}, {"member": "Mo(NMe2)4", "note": "0.8 per nm²; Mo bonded to the surface's O at 2.03 Å; on a denser k-mesh than usual; this state may have a partly filled band, so its energy may depend more than usual on the coverage; its class is unchecked against measurements; its own record has a doubt", "r²SCAN+rVV10": -2.83, "rev-vdW-DF2": -2.81, "RPBE-D3": -2.37}], "agreement": {"margin": 0.05, "all methods": {"on_each_member's_sign": {"agree": 7, "disagree": 0}, "on_each_pair's_order": {"agree": 19, "disagree": 1, "too_close_to_tell": 1}}, "rev-vdW-DF2 against r²SCAN+rVV10": {"on_each_member's_sign": {"agree": 7, "disagree": 0}, "on_each_pair's_order": {"agree": 19, "disagree": 0, "too_close_to_tell": 2}, "mean_difference": 0.149, "mean_absolute_difference_as_percent_of_the_mean_size": 13.0, "mean_absolute_difference_in_changes_between_members_as_percent_of_their_mean_size": 9.6}, "RPBE-D3 against r²SCAN+rVV10": {"on_each_member's_sign": {"agree": 7, "disagree": 0}, "on_each_pair's_order": {"agree": 19, "disagree": 0, "too_close_to_tell": 2}, "mean_difference": 0.213, "mean_absolute_difference_as_percent_of_the_mean_size": 18.6, "mean_absolute_difference_in_changes_between_members_as_percent_of_their_mean_size": 13.7}, "HSE06-D3 against r²SCAN+rVV10": {"on_each_member's_sign": {"agree": 6, "disagree": 0}, "on_each_pair's_order": {"agree": 13, "disagree": 0, "too_close_to_tell": 2}, "mean_difference": 0.0267, "mean_absolute_difference_as_percent_of_the_mean_size": 8.9, "mean_absolute_difference_in_changes_between_members_as_percent_of_their_mean_size": 18.5}, "ωB97M-V against r²SCAN+rVV10": {"on_each_member's_sign": {"agree": 4, "disagree": 0}, "on_each_pair's_order": {"agree": 5, "disagree": 0, "too_close_to_tell": 1}, "mean_difference": 0.0125, "mean_absolute_difference_as_percent_of_the_mean_size": 3.3, "mean_absolute_difference_in_changes_between_members_as_percent_of_their_mean_size": 11.8}}}]}